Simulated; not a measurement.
{"formula": "Fr3NaBr4", "space_group": "Cmmm", "property": "Bader charges", "method": {"name": "r²SCAN+rVV10, with Bader's analysis of the density", "program": "our DFT code", "known_error": "In our tests on over 100 crystals, our DFT code's and VASP's mean charges of an element differed by 0.01 e in the median, and by about 0.3 e at most, in perchlorates, where our DFT code's match a calculation with all the electrons."}, "notes": ["A Bader charge is not an oxidation state: in a salt it's usually smaller, and in an alloy it also counts how the atoms share the space.", "Our own script averages the atoms' charges, and gives any maximum of the density on a bond between two like atoms of a non-metal or metalloid to those atoms.", "The values leave out spin–orbit coupling.", "The remaining notes are on the crystal's structure and ground state.", "Nearly all the compounds of Fr from which the hull is built are copies of like elements' compounds, so a missing competing phase is likelier than usual.", "The gap of a halide in r²SCAN+rVV10 is typically 25 to 35% too narrow, by our tests.", "With spin–orbit coupling a gap in r²SCAN+rVV10 is usually too narrow, so it needn't be nearer the real one than the gap without."], "values": {"mean_charges_e": {"Fr": 0.84, "Na": 0.9, "Br": -0.85}, "mean_basin_volumes_Å3": {"Fr": 45.2, "Na": 11.9, "Br": 48.8}}, "structure": {"cell": {"a": 9.98, "b": 14.106, "c": 5.001}, "sites": [["Fr", "2a", 0, 0, 0], ["Fr", "4f", 0.25, 0.25, 0.5], ["Na", "2b", 0.5, 0, 0], ["Br", "4h", 0.2805, 0, 0.5], ["Br", "4i", 0, 0.2822, 0]], "relaxed_in": "r²SCAN+rVV10", "starting_structure": "a guess, made by putting other elements into another crystal's structure, with its cell estimated from like compounds, by learned potentials and a fit to DFT's volumes"}, "ground_state": {"method": "r²SCAN+rVV10", "program": "our DFT code", "energy_above_hull_meV_per_atom": 109, "magnetic_order": "none"}, "notes_on_the_results": {"notes": ["The basins leave out 3% of the cell, where the density is under 0.001 electrons per bohr³."]}, "run_times": {"this_property": ["Our DFT code, r²SCAN+rVV10 single point with Bader charges (8 atoms, 120 k-points): 13 s on 4 vCPUs (AMD EPYC)."]}}